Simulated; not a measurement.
{"subject": "Segregation of Y to the Σ5 (001) twist boundary of Mo (bcc)", "series": ["Guests at the Σ5 (001) twist boundary of Mo (bcc), in which the guest changes", "Y at the grain boundaries of Mo (bcc), in which the boundary changes", "Y at the Σ5 (001) twist boundary of bcc metals, in which the host changes"], "method": "Plane-wave PAW r²SCAN, at a cutoff of 450 eV, with no spin–orbit coupling, zero-point energy or entropy. The periodic cell has 164 sites and one guest for every 0.99 nm² of the boundary, 10.0 Å from its images. Its size is fixed, and its second boundary, whose atoms are held, is 13.1 Å away. The learned potential PET-MAD proposed forms at the boundary from 29 starts. r²SCAN relaxed 7 of those forms, mostly the likeliest to be lowest. The perfect crystal, in a cell of 128 sites, was searched likewise. The starts had the guest both on sites and in holes, and an atom that it replaces goes to the perfect crystal. The boundary has more symmetry than the whole cell, so some of the forms that were relaxed may be near copies. Only the lowest of any that match is listed. A guest beside a vacancy wasn't tried, and a large one may lie lower there. Relaxations ran to 0.015 eV/Å, looser than the program's default, on 4 k-points with a Gaussian smearing of 0.25 eV. Each energy is a single point on 22 k-points, at a smearing of 0.15 eV, with a search for lower electronic states, extrapolated to no smearing. In those the program solves a few k-points and interpolates to the rest, which isn't its default, and the search's trials take a coarser mesh. The other cells' meshes are about as dense. The other methods are such single points on r²SCAN's lowest structures, scaled to their own volume of Mo: PBEsol (300 eV, lengths × 0.9932) and RPBE (300 eV, lengths × 1.008). Neighbours are an element's atoms up to 1.25 times as far as its nearest. A segregation energy is a form's energy less that of the guest's lowest form in the perfect crystal, so a negative one means that the boundary binds it. Whether the guest would dissolve or precipitate isn't tested.", "known_errors": "In our tests on 14 cases in metals, twice the area moved the lowest segregation energy by 0.04 eV on average (6% of the mean size, and at most 0.20 eV), and the change in the work of separation by 0.05 eV on average (5% of the mean size, and at most 0.39 eV). Harder searches on other potentials found a form over 0.05 eV lower, in the bulk or at the boundary, in none of 40 random cases, and on the faces in 1 of 40.", "lab_check": "This sort missed its lab check, of segregation energies in metals. Differences between guests' enthalpies in one metal were off by 0.43 eV, or 139% of their measured size. The median of three of our higher-energy boundaries stood for a polycrystal. Ours is the lowest site's energy at 0 K, while a measurement is made hot, and averages over many sites.", "clean_boundary": {"method": "r²SCAN", "crystal": "bcc", "sigma": 5, "disorientation_deg": 36.87, "energy_J_m2": 2.285, "excess_volume_A": 0.18, "work_of_separation_J_m2": 4.71, "roomiest_hole_radius_A": 2.09, "roomiest_hole_radius_in_the_bulk_A": 1.76, "repeat_in_coincidence_cells": 1, "found_by": "A search of 1,030 trials on interatomic potentials, ranked by the learned PET-MAD, varied the grains' slide, the boundary's number of atoms and its repeat, at the crystal's composition. r²SCAN relaxed the lowest candidates, and this is the lowest of those that ended soundly, or the simplest that ties with it. Another form lies within 3% of its energy."}, "in_the_perfect_crystal": [{"form": "in place of Mo", "r²SCAN": {"site_without_the_guest": {"neighbours": "14 Mo at a mean 2.91 Å", "Voronoi_volume_A3": 15.6}, "guest_to_neighbours_A": {"Mo": [2.81, 2.81, 2.81, 2.81, 2.81, 2.81, 2.81, 2.81, 3.18, 3.18, 3.18, 3.18, 3.18, 3.18]}, "guest_Voronoi_volume_A3": 16.9, "largest_move_of_the_host_A": 0.08, "guest_Bader_charge_e": 1.23}}], "at_the_boundary": [{"form": "in place of Mo, on the plane (the roomiest site)", "r²SCAN": {"site_without_the_guest": {"neighbours": "12 Mo at a mean 2.93 Å", "Voronoi_volume_A3": 17.3}, "guest_to_neighbours_A": {"Mo": [2.8, 2.8, 2.97, 2.97, 2.99, 2.99, 3.0, 3.0, 3.07, 3.08, 3.27, 3.27, 3.47, 3.47]}, "guest_Voronoi_volume_A3": 19.1, "largest_move_of_the_host_A": 0.16, "guest_Bader_charge_e": 1.37, "segregation_energy_eV": -1.25}}, {"form": "in place of Mo, 1.7 Å from the plane", "r²SCAN": {"site_without_the_guest": {"neighbours": "9 Mo at a mean 2.83 Å", "Voronoi_volume_A3": 17.0}, "guest_to_neighbours_A": {"Mo": [2.75, 2.78, 2.81, 2.88, 3.0, 3.01, 3.06, 3.14, 3.15, 3.18, 3.18, 3.36, 3.38, 3.41]}, "guest_Voronoi_volume_A3": 19.0, "largest_move_of_the_host_A": 0.37, "guest_Bader_charge_e": 1.34, "segregation_energy_eV": -0.97}}, {"form": "in place of Mo, 1.9 Å from the plane", "r²SCAN": {"site_without_the_guest": {"neighbours": "11 Mo at a mean 2.83 Å", "Voronoi_volume_A3": 15.9}, "guest_off_that_site_A": 0.49, "guest_to_neighbours_A": {"Mo": [2.57, 2.75, 2.85, 2.91, 3.0, 3.09, 3.1, 3.1, 3.12, 3.19]}, "guest_Voronoi_volume_A3": 19.1, "largest_move_of_the_host_A": 0.66, "guest_Bader_charge_e": 1.28, "segregation_energy_eV": -0.58}}, {"form": "in place of Mo, 1.9 Å from the plane (the tightest site)", "r²SCAN": {"site_without_the_guest": {"neighbours": "13 Mo at a mean 2.87 Å", "Voronoi_volume_A3": 15.3}, "guest_to_neighbours_A": {"Mo": [2.74, 2.74, 2.83, 2.83, 2.88, 2.88, 2.88, 2.88, 3.14, 3.14, 3.28, 3.28, 3.3]}, "guest_Voronoi_volume_A3": 17.7, "largest_move_of_the_host_A": 0.42, "guest_Bader_charge_e": 1.23, "segregation_energy_eV": -0.02}}], "lowest_form": {"segregation_energy_eV": {"r²SCAN": -1.25, "PBEsol": -1.08, "RPBE": -1.13}, "agreement": "The methods agree on the sign. In r²SCAN, PBEsol and RPBE the boundary binds the guest. They span 0.17 eV, or 14% of the largest."}, "cohesion": {"method": "The cell is parted at the weakest cut that was found for the clean boundary (others may be as weak) by 13 Å of vacuum, with a dipole correction, and relaxed. The change in the work of separation is the guest's energy on the faces less that in its lowest form at the boundary (Rice and Wang's measure), so a positive one strengthens it and a negative one embrittles it. This is ideal brittle parting, with no plasticity, and it matters only as far as the guest gathers there. r²SCAN relaxed 5 of the potential's forms on the faces.", "lab_check": "This sort passed its lab check, of the sign of a guest's effect on cohesion in metals. Most of those measurements are loose, and the size of the change is unchecked.", "doubts": ["Some of these results are doubtful; see the notes after them."], "with_the_guest_in_its_lowest_form_on_or_just_under_either_face": {"form": "in place of Mo, 0.7 Å beneath the outermost plane of a face, though open to the vacuum", "r²SCAN": {"site_without_the_guest": {"neighbours": "5 Mo at a mean 2.67 Å"}, "guest_off_that_site_A": 0.76, "guest_to_neighbours_A": {"Mo": [3.09, 3.09, 3.09, 3.09, 3.35, 3.35, 3.35, 3.35, 3.67]}, "largest_move_of_the_host_A": 0.49, "guest_Bader_charge_e": 1.46, "change_in_work_function_eV": -0.19, "segregation_energy_eV": -3.62}, "change_in_work_of_separation_eV_per_guest": {"r²SCAN": -2.37, "PBEsol": -2.38, "RPBE": -2.18}, "at_this_coverage": {"r²SCAN": {"J_m2": -0.38, "percent_of_the_clean_work": -8.1}}, "agreement": "The methods agree on the sign. In r²SCAN, PBEsol and RPBE it lowers the work of separation of the boundary. They span 0.20 eV, or 8% of the largest."}, "with_the_guest_left_where_that_cut_finds_it": {"form": "in place of Mo, 0.7 Å beneath the outermost plane of a face, though open to the vacuum", "r²SCAN": {"site_without_the_guest": {"neighbours": "8 Mo at a mean 2.79 Å"}, "guest_off_that_site_A": 0.77, "guest_to_neighbours_A": {"Mo": [2.9, 3.09, 3.11, 3.14, 3.18, 3.24, 3.26, 3.27, 3.3]}, "largest_move_of_the_host_A": 0.49, "guest_Bader_charge_e": 1.48, "change_in_work_function_eV": -0.12, "segregation_energy_eV": -3.23}, "change_in_work_of_separation_eV_per_guest": {"r²SCAN": -1.98, "PBEsol": -1.97, "RPBE": -1.83}, "at_this_coverage": {"r²SCAN": {"J_m2": -0.32, "percent_of_the_clean_work": -6.8}}, "agreement": "The methods agree on the sign. In r²SCAN, PBEsol and RPBE it lowers the work of this parting, which isn't the easiest. They span 0.15 eV, or 8% of the largest."}, "notes_on_the_results": {"doubts": ["The host's moves on the faces count from a stored cell, which moves by up to 0.5 Å with no guest."]}}, "structure": {"about": "The lowest form at the boundary, relaxed in r²SCAN, in Å, from the guest outwards. The boundary is normal to z.", "cell": [[9.964, 0.0, 0.0], [0.0, 9.964, 0.0], [-1.984, 1.984, 26.197]], "atoms": "Y 0.00 0.00 0.00; Mo 1.69 -0.92 2.03; Mo -0.92 1.69 -2.03; Mo 0.61 2.09 2.02; Mo 2.09 0.61 -2.02; Mo -2.94 0.40 -0.42; Mo 0.41 -2.94 0.41; Mo -1.84 -1.50 -1.84; Mo -1.50 -1.84 1.83; Mo 2.86 1.05 0.39; Mo 1.05 2.86 -0.40; Mo -2.34 1.20 1.94; Mo 1.20 -2.34 -1.94; Mo -0.37 0.08 3.45; Mo 0.08 -0.37 -3.45; Mo -1.78 3.13 0.06; Mo 3.13 -1.79 -0.05; Mo 1.11 2.66 -3.43; Mo 2.66 1.11 3.43; Mo -2.14 -3.94 0.37; Mo -3.94 -2.13 -0.38; Mo 0.59 -2.90 3.44; Mo -2.90 0.59 -3.44; Mo -1.38 3.11 3.43; Mo 3.11 -1.38 -3.44; Mo -3.37 -0.90 3.42; Mo -0.90 -3.36 -3.42; Mo 2.70 -3.81 1.94; Mo -3.80 2.70 -1.94; Mo 4.76 -0.05 1.73; Mo -0.06 4.76 -1.73; Mo 3.28 3.46 -1.74; Mo 3.47 3.26 1.75; Mo -4.64 2.18 0.38; Mo 2.18 -4.65 -0.39; Mo 4.94 -0.24 -1.75; Mo -0.25 4.94 1.75; Mo 3.60 -1.87 3.44; Mo -1.87 3.60 -3.44; Mo -0.89 1.62 -5.04; Mo 1.62 -0.89 5.04; Mo 2.09 0.62 -5.03; Mo 0.62 2.09 5.03; Mo -1.38 -1.89 4.98; Mo -1.89 -1.37 -4.98; Mo 1.62 4.09 3.43; Mo 4.09 1.62 -3.44; Mo -2.37 1.10 5.00; Mo 1.10 -2.36 -5.00; Mo -3.36 4.10 1.95; Mo 4.10 -3.36 -1.95; Mo -3.87 -2.33 -3.41; Mo -2.33 -3.87 3.41; Mo -4.45 -2.99 1.93; Mo -2.99 -4.45 -1.93; Mo 2.08 -4.39 -3.39; Mo -4.39 2.09 3.39; Mo 0.10 -0.37 -6.58; Mo -0.37 0.10 6.58; Mo 2.62 -3.88 5.01; Mo -3.88 2.62 -5.01; Mo 3.60 3.09 4.96; Mo 3.09 3.60 -4.96; Mo -4.95 -4.93 0.01; Mo 5.08 -0.37 -4.97; Mo -0.37 5.08 4.97; Mo 1.10 2.61 -6.57; Mo 2.61 1.10 6.57; Mo 0.62 -2.88 6.56; Mo -2.88 0.62 -6.56; Mo -2.89 -4.35 -5.01; Mo -4.35 -2.89 5.01; Mo 4.08 -3.37 -5.01; Mo -3.37 4.08 5.01; Mo 0.10 -5.34 -4.96; Mo -5.34 0.10 4.96; Mo 3.09 -1.37 -6.57; Mo -1.38 3.10 6.57; Mo -3.37 -0.89 6.56; Mo -0.89 -3.36 -6.56; Mo 4.61 5.07 3.44; Mo 5.07 4.62 -3.44; Mo 3.61 -1.89 6.57; Mo -1.89 3.61 -6.57; Mo 1.62 4.09 6.56; Mo 4.09 1.62 -6.56; Mo -2.37 -3.88 6.56; Mo -3.88 -2.37 -6.56; Mo 2.10 -4.36 -6.55; Mo -4.36 2.10 6.55; Mo -0.89 1.63 -8.17; Mo 1.63 -0.89 8.17; Mo -1.38 -1.89 8.11; Mo -1.89 -1.38 -8.11; Mo 2.10 0.61 -8.17; Mo 0.61 2.10 8.17; Mo 1.10 -2.37 -8.12; Mo -2.37 1.10 8.12; Mo 2.61 -3.88 8.13; Mo -3.88 2.61 -8.13; Mo 3.61 3.10 8.11; Mo 3.10 3.61 -8.11; Mo 5.09 -0.38 -8.12; Mo -0.38 5.09 8.12; Mo -4.37 -2.88 8.16; Mo -2.88 -4.37 -8.16; Mo 0.11 -0.34 -9.71; Mo -0.34 0.11 9.71; Mo -5.36 0.11 8.11; Mo 0.11 -5.36 -8.11; Mo 4.09 -3.36 -8.16; Mo -3.36 4.09 8.16; Mo 5.08 -5.35 -6.57; Mo -5.35 5.08 6.57; Mo 1.10 2.57 -9.70; Mo 2.57 1.10 9.71; Mo -2.86 0.61 -9.69; Mo 0.61 -2.86 9.69; Mo 3.10 -1.38 -9.70; Mo -1.38 3.10 9.70; Mo -0.91 -3.37 -9.69; Mo -3.37 -0.91 9.69; Mo -1.88 3.61 -9.70; Mo 3.61 -1.88 9.70; Mo 4.07 1.62 -9.69; Mo 1.62 4.07 9.69; Mo -3.88 -2.41 -9.70; Mo -2.41 -3.88 9.70; Mo 2.12 -4.37 -9.68; Mo -4.37 2.12 9.68; Mo -1.88 -1.38 -11.15; Mo -1.38 -1.88 11.15; Mo 1.00 -2.44 -11.17; Mo -2.44 1.00 11.17; Mo -1.04 1.76 -11.37; Mo 1.76 -1.04 11.37; Mo 2.25 0.46 -11.37; Mo 0.46 2.25 11.37; Mo 3.10 3.60 -11.15; Mo 3.60 3.10 11.15; Mo -3.98 2.54 -11.17; Mo 2.54 -3.98 11.17; Mo 5.09 -5.32 -9.71; Mo -5.32 5.09 9.71; Mo 5.19 -0.32 -11.18; Mo -0.32 5.20 11.18; Mo 0.21 -5.30 -11.18; Mo -5.30 0.21 11.18; Mo 3.94 -3.22 -11.37; Mo -3.22 3.94 11.37; Mo -2.73 -4.52 -11.37; Mo -4.52 -2.73 11.37; Mo 0.05 -0.14 -12.71; Mo -0.14 0.05 12.71; Mo 1.16 2.36 -12.71; Mo 2.36 1.16 12.71; Mo -2.80 0.19 -13.10; Mo -0.97 -2.95 -13.10; Mo -3.82 -2.62 -12.71; Mo -2.62 -3.82 12.71; Mo 4.01 2.03 -13.10; Mo 2.18 -4.79 -13.10; Mo 5.03 -5.12 -12.71; Mo -5.12 5.03 12.71"}, "run_times": ["relaxations with the learned potential PET-MAD, which propose the guest's sites, 3 runs (128 to 164 atoms): 59 to 257 s each on 16 vCPUs (AMD EPYC, Intel Xeon).", "r²SCAN relaxation, 4 runs (128 to 129 atoms): 177 to 1,959 s each on 8 vCPUs (AMD EPYC, AMD EPYC 9755, Intel Xeon).", "r²SCAN single point, with a search for lower electronic states, in the DFT code, 3 runs (128 to 164 atoms): 340 to 1,461 s each on 16 vCPUs (AMD EPYC).", "PBEsol stresses of the perfect crystal, for its lattice, in the DFT code (1 atoms): 5 s on 16 vCPUs (AMD EPYC).", "PBEsol single point, with a search for lower electronic states, in the DFT code, 2 runs (128 atoms): 144 to 220 s each on 16 vCPUs (AMD EPYC, Intel Xeon).", "RPBE stresses of the perfect crystal, for its lattice, in the DFT code (1 atoms): 4 s on 16 vCPUs (AMD EPYC).", "RPBE single point, with a search for lower electronic states, in the DFT code, 2 runs (128 atoms): 100 to 201 s each on 16 vCPUs (AMD EPYC, Intel Xeon).", "r²SCAN relaxation, 11 runs (164 atoms): 301 to 1,078 s each on 16 vCPUs (AMD EPYC, Intel Xeon, Intel Xeon 6975P-C).", "r²SCAN single point, with a search for lower electronic states, in the DFT code, 10 runs (164 atoms): 45 to 102 s each on one H100.", "PBEsol single point, with a search for lower electronic states, in the DFT code, 3 runs (164 atoms): 24 to 40 s each on one H100.", "PBEsol single point, with a search for lower electronic states, in the DFT code, 2 runs (164 atoms): 26 to 29 s each on one H200.", "RPBE single point, with a search for lower electronic states, in the DFT code, 3 runs (164 atoms): 29 to 41 s each on one H100.", "RPBE single point, with a search for lower electronic states, in the DFT code, 2 runs (164 atoms): 26 to 32 s each on one H200.", "r²SCAN relaxation (164 atoms): 37 s on one H200.", "r²SCAN relaxation, 9 runs (164 atoms): 25 to 53 s each on one H100.", "r²SCAN single point, with a search for lower electronic states, in the DFT code (164 atoms): 82 s on one H200."]}